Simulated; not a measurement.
{"material": "R-3m NaLuS₂(10-14) on F-43m ZnSe(110)", "family": "junctions of semiconductors and insulators", "design": {"substrate": "ZnSe", "film": "NaLuS2", "fit": 1}, "method": "One abrupt interface between two stoichiometric slabs in vacuum, at 0 K, with the film strained to the substrate. Indices are on the axes of each space group's standard setting. Each crystal was relaxed beforehand in r²SCAN+rVV10 in VASP. The learned potential PET-MAD ranked its faces and endings, and with D3 chose the arrangement, and but for magnetic metals and some other magnets set the film's thinning and inner displacements and each slab's far face, which DFT holds as they are. r²SCAN+rVV10 in our DFT code (PAW, 480 eV, dipole correction) relaxed up to 6 Å on each side of the interface, and the same atoms of each slab alone, for up to three pairs of endings. The values are those of the pair with the highest work of separation less the cost of its two cuts, which is the potential's less what the bare slabs gain in DFT. Band edges are those of the unstrained bulk crystals in HSE06, plus any spin–orbit shift from r²SCAN in VASP, lined up by the atoms' potentials in each slab's middle, and followed to the interface along any field there.", "check_against_measurements": {"summary": "The valence offsets were compared with published measurements on 103 pairs, whatever face was measured, and the conduction offsets on 40, many of them derived from measured gaps. They were 0.91 and 0.93 eV off (root mean square). Half of the valence offsets were within 0.38 eV, but 19 missed by over 1 eV, and the worst by 3.9 eV. Sorted afterwards, those with a face that is said to be made neutral by a partly filled plane, or with a warning of a field, did no better than predicting no change, and those with a gap of over 6 eV were about 1.2 eV off. The work and the dipole are unchecked. About a fifth of the library was added after this comparison: most of its magnets, ordered alloys and semimetals, every crystal of over 24 atoms, and those with Pr, Nd or a noble gas.", "properties": {"valence offset": {"bar": "missed, with a mean error in a change of 0.92 eV, against a bar of 0.35 and 1.76 for predicting no change", "least_change_taken_as_resolved": "0.95 eV"}, "conduction offset": {"bar": "missed, with a mean error in a change of 0.70 eV, against a bar of 0.35 and 1.42 for predicting no change", "least_change_taken_as_resolved": "0.95 eV"}}}, "known_limit": "Where our DFT code holds a lanthanide's 4f shell in the core, it uses pslibrary's PAW files with an added f projector. That projector was set by agreement with VASP, so a repeat in VASP isn't wholly independent. Our DFT code often warns that a k-mesh, which is shifted off Γ, lacks the crystal's symmetry. For 107 bulk crystals with that warning, the HSE06 gaps were within 0.1 eV of VASP's. Its effect on the slabs is untested.", "warnings": ["The 4f electrons of Lu are held in the core, as for a trivalent atom, by pslibrary's PAW files with an added f projector that was set by agreement with VASP.", "Nothing tests whether the two crystals would react, or whether this interface could be grown. Other faces, endings or oxygen contents can give very different values."], "substrate": {"formula": "ZnSe", "space_group": "F-43m", "lattice_lengths_A": [5.645, 5.645, 5.645], "face": "(110)", "cells_in_the_ending": 1, "outer_planes_before_relaxing": "ZnSe, ZnSe at 2.0 Å", "hse06_gap_eV": 2.34, "r2scan_rvv10_gap_without_spin_orbit_coupling_eV": 1.87, "spin_orbit_coupling_included": true, "bare_ionisation_energy_eV": 6.18, "bare_electron_affinity_eV": 3.83}, "film": {"formula": "NaLuS2", "space_group": "R-3m", "lattice_lengths_A": [3.865, 3.865, 19.616], "face": "(10-14)", "cells_in_the_ending": 1, "outer_planes_before_relaxing": "NaLuS₂, NaLuS₂ at 2.9 Å", "note": "The lattice lengths are the unstrained crystal's, and the bare levels the strained film's.", "hse06_gap_eV": 3.25, "r2scan_rvv10_gap_without_spin_orbit_coupling_eV": 2.73, "spin_orbit_coupling_included": true, "bare_ionisation_energy_eV": 5.74, "bare_electron_affinity_eV": 2.49}, "fit": "3 cells of NaLuS₂(10-14) on 4 of ZnSe(110), with [20-2-1] along [1-10], in 90.1 Å² and 164 atoms; the film is strained by +0.8% and −2.6% in the plane and +0.5% along its normal", "values": {"valence_offset_eV": -0.5, "conduction_offset_eV": 0.4, "work_of_separation_J_per_m2": 0.54, "shortest_distance_across_A": 2.4, "interface_dipole_eV": -0.94, "alignment": "straddling (type I), with the lower conduction edge in ZnSe and the higher valence edge in ZnSe"}, "standard_errors": {}, "definitions": {"valence_offset_eV": "The film's valence edge less the substrate's.", "conduction_offset_eV": "The film's conduction edge less the substrate's.", "work_of_separation_J_per_m2": "The energy to part the interface into two relaxed slabs, with the film still strained.", "shortest_distance_across_A": "The shortest distance between an atom of the substrate and one of the film.", "interface_dipole_eV": "How far joining raises the film's levels against the substrate's, from where a common vacuum level puts them."}, "search": ["the learned potential PET-MAD, with D3's dispersion, relaxed 32 placings, and has a work of separation of 0.59 J/m² for this one", "ZnSe ends, before relaxing and in one cell of its face, in ZnSe, ZnSe at 2.0 Å", "NaLuS₂ ends, before relaxing and in one cell of its face, in NaLuS₂, NaLuS₂ at 2.9 Å"], "other_endings": [], "bonding": "shortest distance across 2.40 Å (S–Zn, the film's atom first); contacts within 1.17 times their covalent radii and 0.7 Å of both atoms' shortest: S–Zn 2.2 per nm² at 2.40–2.42 Å, Na–Se 2.2 per nm² at 2.84–2.85 Å, Lu–Se 2.2 per nm² at 2.84–2.85 Å", "structure": {"cell_A": [[7.983, 0.0, 0.0], [0.0, 11.289, 0.0], [0.0, 0.0, 51.2]], "symbols": "Zn Se Zn Se Zn Se Zn Se Zn Se Zn Se Zn Se Zn Se Zn Se Zn Se Zn Se Zn Se Zn Se Zn Se Zn Se Zn Se Zn Se Zn Se Zn Se Zn Se Zn Se Zn Se Zn Se Zn Se Zn Se Zn Se Zn Se Zn Se Zn Se Zn Se Zn Se Zn Se Zn Se Zn Se Zn Se Zn Se Zn Se Zn Se Zn Se Zn Se S Na Lu S S Na Lu S S Na Lu S S Na Lu S S Na Lu S S Na Lu S S Na Lu S S Na Lu S S Na Lu S S Na Lu S S Na Lu S S Na Lu S S Na Lu S S Na Lu S S Na Lu S S Na Lu S S Na Lu S S Na Lu S S Na Lu S S Na Lu S S Na Lu S", "substrate_atoms": 80, "positions_from_the_learned_potential_A": [[1.99, 3.24, 7.41], [3.99, 4.36, 6.77], [0.0, 11.28, 8.84], [2.0, 1.41, 8.94], [2.0, 2.83, 10.94], [0.0, 4.25, 10.9], [0.0, 0.0, 12.91], [2.0, 1.41, 12.91], [2.0, 2.82, 14.91], [0.0, 4.23, 14.91], [0.0, 0.0, 16.9], [2.0, 1.41, 16.9], [2.0, 2.82, 18.9], [0.0, 4.23, 18.9], [0.0, 11.21, 20.96], [1.99, 1.33, 20.84], [1.97, 2.8, 22.74], [0.03, 4.24, 22.81], [0.02, 0.37, 24.99], [2.04, 1.66, 24.84], [1.99, 8.88, 7.41], [3.99, 10.0, 6.77], [0.0, 5.63, 8.84], [2.0, 7.05, 8.94], [2.0, 8.48, 10.94], [0.0, 9.9, 10.9], [0.0, 5.64, 12.91], [2.0, 7.06, 12.91], [2.0, 8.47, 14.91], [0.0, 9.88, 14.91], [0.0, 5.64, 16.9], [2.0, 7.06, 16.9], [2.0, 8.47, 18.9], [0.0, 9.88, 18.9], [0.01, 5.7, 20.87], [1.99, 7.12, 20.92], [1.93, 8.43, 23.01], [0.01, 9.95, 23.12], [0.05, 5.44, 24.93], [1.97, 6.97, 24.94], [5.98, 3.24, 7.41], [7.98, 4.36, 6.77], [3.99, 11.28, 8.84], [5.99, 1.41, 8.94], [5.99, 2.83, 10.94], [3.99, 4.25, 10.9], [3.99, 0.0, 12.91], [5.99, 1.41, 12.91], [5.99, 2.82, 14.91], [3.99, 4.23, 14.91], [3.99, 0.0, 16.9], [5.99, 1.41, 16.9], [5.99, 2.82, 18.9], [3.99, 4.23, 18.9], [3.99, 11.22, 20.92], [5.99, 1.34, 20.85], [6.03, 2.9, 22.69], [3.98, 4.18, 22.7], [3.98, 0.39, 24.49], [5.96, 1.66, 24.76], [5.98, 8.88, 7.41], [7.98, 10.0, 6.77], [3.99, 5.63, 8.84], [5.99, 7.05, 8.94], [5.99, 8.48, 10.94], [3.99, 9.9, 10.9], [3.99, 5.64, 12.91], [5.99, 7.06, 12.91], [5.99, 8.47, 14.91], [3.99, 9.88, 14.91], [3.99, 5.64, 16.9], [5.99, 7.06, 16.9], [5.99, 8.47, 18.9], [3.99, 9.88, 18.9], [3.99, 5.72, 20.83], [6.0, 7.11, 20.93], [6.06, 8.48, 22.98], [3.99, 9.82, 22.97], [3.95, 5.83, 24.4], [6.02, 6.89, 24.87], [0.78, 4.27, 44.43], [6.65, 6.15, 44.3], [2.53, 6.16, 44.09], [4.44, 4.27, 44.19], [2.66, 6.16, 41.52], [0.53, 4.27, 41.53], [4.57, 4.27, 41.51], [6.43, 6.16, 41.41], [4.57, 4.28, 38.82], [2.46, 6.15, 38.72], [6.45, 6.15, 38.72], [0.35, 4.26, 38.63], [6.47, 6.16, 36.04], [4.36, 4.27, 35.94], [0.37, 4.27, 35.94], [2.25, 6.14, 35.85], [0.39, 4.28, 33.26], [6.26, 6.15, 33.16], [2.27, 6.15, 33.16], [4.15, 4.26, 33.07], [2.29, 6.13, 30.49], [0.17, 4.28, 30.36], [4.18, 4.26, 30.34], [6.05, 6.13, 30.32], [4.21, 4.29, 27.63], [2.06, 2.43, 27.56], [6.04, 2.37, 27.5], [7.87, 4.32, 27.06], [0.78, 8.04, 44.43], [6.65, 9.92, 44.3], [2.53, 9.92, 44.09], [4.44, 8.04, 44.19], [2.66, 9.92, 41.52], [0.53, 8.04, 41.53], [4.57, 8.04, 41.51], [6.43, 9.92, 41.41], [4.57, 8.04, 38.82], [2.46, 9.91, 38.72], [6.45, 9.92, 38.72], [0.35, 8.02, 38.63], [6.47, 9.93, 36.04], [4.36, 8.03, 35.94], [0.37, 8.03, 35.94], [2.25, 9.9, 35.85], [0.39, 8.04, 33.26], [6.26, 9.91, 33.16], [2.27, 9.92, 33.16], [4.15, 8.02, 33.07], [2.29, 9.92, 30.5], [0.17, 8.02, 30.45], [4.15, 8.02, 30.41], [6.05, 9.94, 30.42], [4.2, 8.08, 27.8], [2.05, 6.21, 27.68], [6.08, 6.23, 27.64], [7.93, 8.05, 27.74], [0.78, 0.51, 44.43], [6.65, 2.39, 44.3], [2.53, 2.39, 44.09], [4.44, 0.51, 44.19], [2.66, 2.39, 41.52], [0.53, 0.51, 41.53], [4.57, 0.51, 41.51], [6.43, 2.39, 41.41], [4.57, 0.52, 38.82], [2.46, 2.39, 38.72], [6.45, 2.39, 38.72], [0.35, 0.5, 38.63], [6.47, 2.4, 36.04], [4.36, 0.51, 35.94], [0.37, 0.51, 35.94], [2.25, 2.38, 35.85], [0.39, 0.52, 33.26], [6.26, 2.39, 33.16], [2.27, 2.39, 33.16], [4.15, 0.5, 33.07], [2.27, 2.4, 30.45], [0.19, 0.51, 30.36], [4.15, 0.52, 30.37], [6.07, 2.39, 30.2], [4.21, 0.42, 27.69], [2.05, 9.83, 27.59], [6.12, 9.84, 27.86], [7.91, 0.4, 27.42]], "relaxed_positions_A": [[1.99, 3.24, 7.41], [3.99, 4.36, 6.77], [0.0, 11.28, 8.84], [2.0, 1.41, 8.94], [2.0, 2.83, 10.94], [0.0, 4.25, 10.9], [0.0, 0.0, 12.91], [2.0, 1.41, 12.91], [2.0, 2.82, 14.91], [0.0, 4.23, 14.91], [0.0, 0.0, 16.9], [2.0, 1.41, 16.9], [2.0, 2.82, 18.9], [0.0, 4.23, 18.9], [-0.0, 11.21, 20.98], [1.99, 1.33, 20.83], [1.97, 2.8, 22.74], [0.03, 4.24, 22.81], [0.02, 0.38, 25.01], [2.04, 1.66, 24.84], [1.99, 8.88, 7.41], [3.99, 10.0, 6.77], [0.0, 5.63, 8.84], [2.0, 7.05, 8.94], [2.0, 8.48, 10.94], [0.0, 9.9, 10.9], [0.0, 5.64, 12.91], [2.0, 7.06, 12.91], [2.0, 8.47, 14.91], [0.0, 9.88, 14.91], [0.0, 5.64, 16.9], [2.0, 7.06, 16.9], [2.0, 8.47, 18.9], [0.0, 9.88, 18.9], [0.01, 5.7, 20.87], [1.99, 7.12, 20.92], [1.92, 8.42, 23.01], [0.01, 9.95, 23.13], [0.04, 5.44, 24.94], [1.96, 6.97, 24.94], [5.98, 3.24, 7.41], [7.98, 4.36, 6.77], [3.99, 11.28, 8.84], [5.99, 1.41, 8.94], [5.99, 2.83, 10.94], [3.99, 4.25, 10.9], [3.99, 0.0, 12.91], [5.99, 1.41, 12.91], [5.99, 2.82, 14.91], [3.99, 4.23, 14.91], [3.99, 0.0, 16.9], [5.99, 1.41, 16.9], [5.99, 2.82, 18.9], [3.99, 4.23, 18.9], [4.0, 11.22, 20.93], [5.99, 1.34, 20.85], [6.03, 2.9, 22.7], [3.97, 4.19, 22.7], [3.97, 0.38, 24.5], [5.95, 1.66, 24.76], [5.98, 8.88, 7.41], [7.98, 10.0, 6.77], [3.99, 5.63, 8.84], [5.99, 7.05, 8.94], [5.99, 8.48, 10.94], [3.99, 9.9, 10.9], [3.99, 5.64, 12.91], [5.99, 7.06, 12.91], [5.99, 8.47, 14.91], [3.99, 9.88, 14.91], [3.99, 5.64, 16.9], [5.99, 7.06, 16.9], [5.99, 8.47, 18.9], [3.99, 9.88, 18.9], [3.99, 5.73, 20.83], [6.0, 7.12, 20.93], [6.06, 8.47, 23.0], [3.99, 9.82, 22.98], [3.94, 5.83, 24.41], [6.01, 6.88, 24.87], [0.78, 4.28, 44.44], [6.65, 6.16, 44.31], [2.53, 6.16, 44.1], [4.44, 4.28, 44.2], [2.66, 6.16, 41.53], [0.54, 4.28, 41.54], [4.57, 4.28, 41.52], [6.43, 6.16, 41.42], [4.57, 4.28, 38.83], [2.46, 6.15, 38.73], [6.45, 6.16, 38.73], [0.35, 4.26, 38.64], [6.47, 6.17, 36.05], [4.36, 4.27, 35.95], [0.37, 4.27, 35.95], [2.25, 6.14, 35.86], [0.39, 4.28, 33.27], [6.27, 6.15, 33.17], [2.27, 6.16, 33.17], [4.16, 4.26, 33.08], [2.3, 6.13, 30.5], [0.17, 4.28, 30.38], [4.18, 4.27, 30.35], [6.04, 6.13, 30.32], [4.22, 4.31, 27.64], [2.07, 2.44, 27.57], [6.04, 2.38, 27.51], [7.87, 4.32, 27.06], [0.78, 8.04, 44.44], [6.65, 9.92, 44.31], [2.53, 9.92, 44.1], [4.44, 8.04, 44.2], [2.66, 9.92, 41.53], [0.54, 8.04, 41.54], [4.57, 8.04, 41.52], [6.43, 9.92, 41.42], [4.57, 8.05, 38.83], [2.46, 9.92, 38.73], [6.45, 9.92, 38.73], [0.35, 8.03, 38.64], [6.47, 9.93, 36.05], [4.36, 8.04, 35.95], [0.37, 8.04, 35.95], [2.25, 9.91, 35.86], [0.39, 8.05, 33.27], [6.27, 9.92, 33.17], [2.27, 9.92, 33.17], [4.16, 8.03, 33.08], [2.3, 9.92, 30.51], [0.18, 8.03, 30.46], [4.16, 8.02, 30.43], [6.04, 9.94, 30.42], [4.21, 8.08, 27.81], [2.05, 6.21, 27.69], [6.09, 6.25, 27.64], [7.92, 8.05, 27.74], [0.78, 0.51, 44.44], [6.65, 2.39, 44.31], [2.53, 2.4, 44.1], [4.44, 0.51, 44.2], [2.66, 2.4, 41.53], [0.54, 0.51, 41.54], [4.57, 0.51, 41.52], [6.43, 2.4, 41.42], [4.57, 0.52, 38.83], [2.46, 2.39, 38.73], [6.45, 2.39, 38.73], [0.35, 0.5, 38.64], [6.47, 2.4, 36.05], [4.36, 0.51, 35.95], [0.37, 0.51, 35.95], [2.25, 2.38, 35.86], [0.39, 0.52, 33.27], [6.27, 2.39, 33.17], [2.27, 2.39, 33.17], [4.16, 0.5, 33.08], [2.29, 2.4, 30.46], [0.2, 0.5, 30.38], [4.15, 0.52, 30.38], [6.06, 2.39, 30.19], [4.22, 0.43, 27.7], [2.06, 9.83, 27.59], [6.12, 9.85, 27.87], [7.92, 0.42, 27.43]], "largest_force_eV_per_A": 0.022}, "run_times": ["structure search with the learned potential PET-MAD and D3 (164 atoms): 188 s on 16 vCPUs (AMD EPYC).", "r²SCAN+rVV10 potentials and edges of a bulk crystal in our DFT code (2 atoms): 5 s on 16 vCPUs (Intel Xeon).", "HSE06 band edges of a bulk crystal in our DFT code (2 atoms): 6 s on 16 vCPUs (AMD EPYC).", "r²SCAN+rVV10 potentials and edges of a bulk crystal in our DFT code (4 atoms): 4 s on 16 vCPUs (AMD EPYC).", "HSE06 band edges of a bulk crystal in our DFT code (4 atoms): 17 s on 16 vCPUs (AMD EPYC).", "r²SCAN+rVV10 relaxation of a slab in our DFT code, 2 runs (84 to 164 atoms): 137 to 1,516 s each on 16 vCPUs (AMD EPYC).", "r²SCAN+rVV10 single point of a slab in our DFT code, 2 runs (84 to 164 atoms): 71 to 2,196 s each on 16 vCPUs (AMD EPYC, Intel Xeon).", "r²SCAN+rVV10 relaxation of a slab in our DFT code (80 atoms): 50 s on 16 vCPUs (AMD EPYC).", "r²SCAN+rVV10 single point of a slab in our DFT code (80 atoms): 115 s on 16 vCPUs (Intel Xeon)."]}